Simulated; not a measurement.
{"formula": "Pt8Si", "space_group": "I4/mmm", "property": "orbital make-up of the electronic states", "method": {"name": "r²SCAN, with Löwdin's projections of the states", "program": "our DFT code", "known_error": "In our tests on 61 crystals, our DFT code and VASP agreed within 0.05 eV on a centre and 1 point on a share nine times in ten, but another choice of orbitals often changes a share by 10 to 60% of itself, and typically moves a centre by 0.1 eV, or by 0.3 for an early metal's d and 0.7 for a metal's p."}, "notes": ["Our DFT code projects the states on free atoms' orbitals, made orthogonal by Löwdin's method, and our own script averages over energy, so counts and shares are approximate.", "A shell's centre is the mean energy of the middle 80% of its filled states, over all its element's atoms, and its marks are the means around their 10% and 90% points. Its count includes its share of the bonds, so a formally empty shell has one too.", "Energies are from the Fermi level, and states are counted down to −12 eV, or −17 for Si 3p. A shell may have gaps between its marks, so its centre is a mean and needn't be a level. Weight in a distant band can pull a mark far out, and the centre too.", "Densities of states are of both spins, and are converged to about 5%, except beside narrow peaks and in dips. Those at the Fermi level are averaged over about 0.1 eV, so beside a steep edge they take in its tail.", "The rest of the states lies in shells that aren't named, such as most elements' outer s, or in no orbital, as between the atoms. Most metals' empty p shells aren't projected on, so their neighbours' counts and shares take in part of that weight.", "These states are calculated without spin–orbit coupling, which would split Pt 5d."], "values": {"filled_shells": {"Pt 5d": {"electrons_per_atom": 8.9, "centre_eV": -3.57, "lower_mark_eV": -6.4, "upper_mark_eV": -0.9}, "Si 3p": {"electrons_per_atom": 2.6, "centre_eV": -5.63, "lower_mark_eV": -8.1, "upper_mark_eV": -2.1}}, "states_at_the_fermi_level_per_eV_per_atom": 1.06, "mean_states_per_eV_per_atom_in_ranges_from_the_fermi_level": {"−1.5 to 0 eV": 1.12, "−0.3 to 0 eV": 0.91, "0 to 0.3 eV": 0.9, "0 to 1.5 eV": 0.47}, "shares_at_the_fermi_level_percent": {"Pt 5d": 91, "Si 3p": 1, "the rest": 8}, "states_at_the_fermi_level_per_eV_per_atom_of_its_element": {"Pt 5d": 1.08, "Si 3p": 0.13}}, "structure": {"cell": {"a": 8.297, "c": 3.903}, "sites": [["Pt", "8h", 0.3386, 0.3386, 0], ["Pt", "8i", 0.3281, 0, 0], ["Si", "2a", 0, 0, 0]], "relaxed_in": "r²SCAN", "starting_structure": "a guess, made by putting other elements into a known structure and scaling its cell"}, "ground_state": {"method": "r²SCAN", "program": "our DFT code", "energy_above_hull_meV_per_atom": 113, "magnetic_order": "none"}, "notes_on_the_results": {"notes": ["Within 1.5 eV of the Fermi level the density of states, per eV and atom and averaged over about 0.1 eV, is highest (1.45) at −1.00 eV. Within 1.5 eV of the Fermi level it is lowest (0.20) at +1.10 eV."]}, "run_times": {"this_property": ["Our DFT code, r²SCAN single point with density of states (9 atoms, 10×10×10 k-mesh, 19×19×19 k-mesh for the density of states): 34 s on 16 vCPUs (AMD EPYC)."]}}